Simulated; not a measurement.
{"property": "capture of carriers at a defect's level", "host": "bixbyite In₂O₃", "formula": "In2O3", "space_group": "Ia-3", "defect": "a vacancy of In next to a vacancy of O", "symbol": "v_In–v_O", "level": "(+1/0)", "method": "Every value is calculated by DFT, and not measured, in a plane-wave PAW program. The cell has 160 sites, on r²SCAN's lattice. Each charge's start came from a search of many sites, shapes and spins in r²SCAN and HSE06, on an earlier build. HSE06 relaxed those starts. To find two states that a downhill path joins, one charge's structure is then given the other charge and relaxed. There is no spin–orbit coupling, dispersion term, vibrational entropy or narrowing of the gap by vibrations.", "no_result_in_HSE06": "When the lowest v_In–v_O(+1) was given an electron, a carrier stayed spread over the cell as it relaxed. When the lowest v_In–v_O(0) was given a hole, it relaxed to a state 2.11 eV above the lowest v_In–v_O(+1). No two localised states with their level in the gap were obtained. So it has no curves, which doesn't show that the real defect lacks this level.", "run_times": ["HSE06 relaxation and search for lower electronic states in the DFT code, 4 runs (158 atoms): 21 to 65 s each on one H100."]}